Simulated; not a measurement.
{"property": "ideal tensile strength", "host": "HfN", "host_structure": "rock-salt", "load": "tension along [1 1 1]", "series": ["Ideal strengths of rock-salt HfN", "The ideal strength of rock-salt crystals in tension along [1 1 1]"], "definition": "The crystal is stretched along [1 1 1], which is z, with its atoms and the other five stresses relaxed. The x axis is along [1 -1 0]. The ideal strength is the first peak of the true stress against the engineering strain, along a path that keeps the cell's periodicity and the symmetry that the load leaves. It is an upper bound for a crystal with no defects, and real ones usually fail far below it.", "method": "r²SCAN, PBEsol and RPBE each relaxed the crystal and followed its own path, in VASP 6.6.1 (a patched build), in a cell of 2 atoms with 6,859 k-points and Methfessel–Paxton smearing of 0.2 eV. All values are from plane waves to 600 eV and the PAW datasets Hf_sv_GW and N_GW_new. Stresses were corrected for the basis's Pulay stress. An optimiser of ours relaxed whatever the load's symmetry leaves free, until what was left should change the stress by about 1% or 0.02 GPa, though a point, even the peak, can be some 6% high where the crystal is about to give way. The highest point was then nudged, within that symmetry, and relaxed again more tightly. A fall of under 2% or 0.12 GPa isn't counted as a peak. The peak is the highest calculated point, so its strain can be off by half a step, and its stress can be about 2% low. The runs had no spin, and at the highest stress a start from parallel moments found no lower state. r²SCAN's path was tested near its highest stress, and further back if it was unstable there. The test took the phonons by finite displacements (Phonopy), at the 16 wavevectors of a supercell of 32 atoms with 216 k-points, and long waves in every direction from the elastic constants under that stress. It misses instabilities at other wavevectors, and any that has healed by that strain. Wavevectors are in the conventional cell's reciprocal vectors. A long wave's stiffness isn't given where a phonon at Γ is imaginary. There is no spin–orbit coupling, zero-point motion or temperature.", "known_errors": "On the cases calculated so far, the main method missed its check against published measurements, most of them taken from abstracts or at second hand: the limit in tension should be at least the strength of the best whiskers, nanowires and sheets, and was 2.4 times that at the median of 31 axes. But it was over 10% below in 5, mostly fcc metals along [1 1 0], whose measurements are themselves doubtful. Over all, the order was right in 84% of the pairs whose measurements differ by over 30%. In a sample of cases, a finer k-mesh with less smearing moved most peaks by under 1%, but several metals' by up to 7%. Where a curve pauses, the mesh can also decide whether that pause counts as the first peak, and so change the value severalfold. Single points in a second code, our DFT code, on the same structures gave most peak stresses within 2%, and all over 1 GPa within 6%. A metal's first slope is less certain than its peak. ", "peak_stress_GPa": {"r2SCAN": 100.1, "PBEsol": 97.7, "RPBE": 86.1}, "agreement": "The methods span 14 GPa, or 15% of their mean size.", "strain_at_the_peak_percent": {"r2SCAN": 42.5, "PBEsol": 42.5, "RPBE": 42.5}, "how_the_path_ends": {"r2SCAN, PBEsol and RPBE": "The stress passes through a smooth peak."}, "earlier_instability": "In r²SCAN the path becomes unstable at about 18.7% strain and 58.5 GPa, which is 58% of its highest stress, by a soft phonon at q = (0.5, 0.5, 0). Beyond that the crystal would leave this path. It may fail there, or turn into a less symmetric form that carries more, which wasn't followed.", "peak_stress_over_modulus_under_this_load_r2SCAN": 0.289, "unstrained_crystal": {"space_group": "Fm-3m (225)", "conventional_cell_to_which_the_indices_refer": {"r2SCAN": {"a_ang": 4.523}, "PBEsol": {"a_ang": 4.504}, "RPBE": {"a_ang": 4.573}}, "modulus_under_this_load_from_the_elastic_constants_r2SCAN_GPa": 347, "the_same_from_a_parabola_through_the_path's_first_three_points_r2SCAN_GPa": 347, "structure_r2SCAN": {"cell_ang": [[-1.599, -0.923, 2.611], [1.599, -0.923, 2.611], [0.0, 1.846, 2.611]], "atoms_ang": ["Hf 0.000 0.000 0.000", "N 0.000 0.000 3.917"]}}, "path_r2SCAN": {"columns": ["strain_percent", "stress_GPa", "energy_meV_per_atom", "volume_change_percent", "strain_along_x_percent", "strain_along_y_percent", "the_Hf–N_bond_that_stretches_most_ang"], "rows": ["0.0 | 0.0 | 0.0 | 0.0 | 0.0 | 0.0 | 2.261", "1.0 | 3.44 | 1.2 | 0.4 | -0.3 | -0.3 | 2.264", "2.5 | 8.46 | 7.6 | 1.0 | -0.7 | -0.7 | 2.269", "5.0 | 16.3 | 29.4 | 2.1 | -1.4 | -1.4 | 2.279", "7.5 | 24.1 | 64.6 | 3.2 | -2.0 | -2.0 | 2.29", "10.0 | 32.0 | 112.9 | 4.5 | -2.6 | -2.6 | 2.302", "12.5 | 39.9 | 174.1 | 5.9 | -3.0 | -3.0 | 2.316", "15.0 | 47.7 | 248.1 | 7.4 | -3.3 | -3.3 | 2.332", "17.5 | 55.1 | 334.5 | 9.1 | -3.6 | -3.6 | 2.349", "20.0 | 62.3 | 432.6 | 10.9 | -3.9 | -3.9 | 2.368", "22.5 | 69.0 | 541.9 | 12.8 | -4.0 | -4.0 | 2.387", "25.0 | 75.3 | 661.7 | 14.9 | -4.1 | -4.1 | 2.408", "27.5 | 81.1 | 791.4 | 17.0 | -4.2 | -4.2 | 2.429", "30.0 | 86.2 | 929.9 | 19.2 | -4.2 | -4.2 | 2.451", "32.5 | 90.5 | 1076.2 | 21.6 | -4.2 | -4.2 | 2.474", "35.0 | 94.3 | 1229.3 | 24.1 | -4.1 | -4.1 | 2.498", "37.5 | 97.3 | 1388.3 | 26.6 | -4.0 | -4.0 | 2.522", "40.0 | 99.1 | 1551.9 | 29.2 | -3.9 | -3.9 | 2.547", "42.5 | 100.1 | 1717.8 | 31.3 | -4.0 | -4.0 | 2.57", "45.0 | 99.9 | 1884.3 | 33.7 | -4.0 | -4.0 | 2.594", "47.5 | 98.8 | 2049.4 | 35.5 | -4.1 | -4.1 | 2.616", "50.0 | 96.4 | 2210.3 | 36.5 | -4.6 | -4.6 | 2.634"]}, "tests_of_stability_r2SCAN": {"columns": ["strain_percent", "lowest_phonon", "stiffness_of_the_softest_long_wave_GPa"], "rows": ["15.0 | 2.24 THz at q = (0, 0.5, -0.5) | 72.8", "17.5 | 1.83 THz at q = (0, 0.5, -0.5) | 42.8", "20.0 | 2.36i THz at q = (0.5, 0.5, 0) | 14.5", "22.5 | 4.96i THz at q = (0.5, 0.5, 0) | -11.5", "25.0 | 6.84i THz at q = (0.5, 0.5, 0) | -37.1", "37.5 | 12.37i THz at q = (1, 0, 0) | –"]}, "path_PBEsol_strain_percent_and_stress_GPa": "0.0 0.0; 1.0 3.32; 2.5 8.17; 5.0 15.8; 7.5 23.5; 10.0 31.3; 12.5 39.1; 15.0 46.9; 17.5 54.3; 20.0 61.3; 22.5 68.0; 25.0 74.2; 27.5 79.7; 30.0 84.7; 32.5 89.1; 35.0 92.7; 37.5 95.4; 40.0 96.9; 42.5 97.7; 45.0 97.2; 47.5 95.7; 50.0 92.9", "path_RPBE_strain_percent_and_stress_GPa": "0.0 0.0; 1.0 2.99; 2.5 7.33; 5.0 14.2; 7.5 21.0; 10.0 28.0; 12.5 34.9; 15.0 41.8; 17.5 48.3; 20.0 54.6; 22.5 60.5; 25.0 65.9; 27.5 70.8; 30.0 75.1; 32.5 78.7; 35.0 81.8; 37.5 84.1; 40.0 85.4; 42.5 86.1; 45.0 85.6; 47.5 84.3; 50.0 82.2", "at_the_highest_stress_r2SCAN": {"space_group": "R-3m (166)", "stresses_xx_yy_zz_yz_xz_xy_GPa_tension_positive": [-0.01, -0.01, 100.1, 0.0, 0.0, 0.0], "bonds_in_the_cell_with_their_lengths_unstrained_and_here_ang": ["6 Hf–N: 2.26 to 2.57"], "structure": {"cell_ang": [[-1.535, -0.886, 3.721], [1.535, -0.886, 3.721], [0.0, 1.773, 3.721]], "atoms_ang": ["Hf 0.000 0.000 0.000", "N 0.000 0.000 5.581"]}}, "run_times": ["r²SCAN relaxation of the crystal, in VASP (2 atoms): 272 s on 16 vCPUs (AMD EPYC).", "r²SCAN relaxations along the path, in VASP (2 atoms): 1,134 s on 16 vCPUs (AMD EPYC).", "r²SCAN single point at the peak, and a trial of moments, in VASP (2 atoms): 545 s on 16 vCPUs (AMD EPYC).", "r²SCAN phonons and stiffness of the unstrained crystal, in VASP (32 atoms): 1,156 s on 32 vCPUs (AMD EPYC).", "r²SCAN phonons and stiffness of the strained crystal, in VASP, 6 runs (32 atoms): 1,445 to 3,290 s each on 32 vCPUs (AMD EPYC, Intel Xeon).", "PBEsol relaxation of the crystal, in VASP (2 atoms): 43 s on 16 vCPUs (AMD EPYC).", "PBEsol relaxations along the path, in VASP (2 atoms): 655 s on 16 vCPUs (AMD EPYC).", "RPBE relaxation of the crystal, in VASP (2 atoms): 23 s on 16 vCPUs (AMD EPYC).", "RPBE relaxations along the path, in VASP (2 atoms): 627 s on 16 vCPUs (AMD EPYC)."]}